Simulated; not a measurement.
{"series": "The ideal strength of C11b crystals in tension along [1 1 0]", "what_changes": "the crystal", "about": "These values are gathered from the members' own records, and the series may have further members that aren't given here. A pair of members is compared in the methods that have both. The methods disagree on it if two put it in opposite orders, each by more than any stated margin, and it's otherwise too close to tell if one is within that margin. Signs are counted likewise. A percentage is null where the mean size is within the margin. Agreement between methods doesn't show that they're right.", "quantities": [{"quantity": "the peak stress, in GPa", "methods_and_checks": ["The ideal strength is the first peak of the true stress against the engineering strain, along a path that keeps the cell's periodicity and the symmetry that the load leaves. It is an upper bound for a crystal with no defects, and real ones usually fail far below it. Each functional followed its own path in VASP 6.6.1 (a patched build). On the cases calculated so far, the main method missed its check against published measurements, most of them taken from abstracts or at second hand: the limit in tension should be at least the strength of the best whiskers, nanowires and sheets, and was 2.4 times that at the median of 31 axes. But it was over 10% below in 5, mostly fcc metals along [1 1 0], whose measurements are themselves doubtful. Over all, the order was right in 84% of the pairs whose measurements differ by over 30%."], "members": [{"member": "C11b MoSi2", "note": "In r²SCAN the path becomes unstable at about 10.8% strain and 32.1 GPa, which is 80% of its highest stress, by a soft phonon at q = (0, 0, 1). Beyond that the crystal would leave this path. It may fail there, or turn into a less symmetric form that carries more, which wasn't followed.", "r2SCAN": 40.4, "PBEsol": 41.5, "RPBE": 36.8}, {"member": "C11b WSi2", "note": "In r²SCAN the path becomes unstable at about 11.0% strain and 34.5 GPa, which is 79% of its highest stress, by a soft phonon at q = (0, 0, 1). Beyond that the crystal would leave this path. It may fail there, or turn into a less symmetric form that carries more, which wasn't followed.", "r2SCAN": 43.4, "PBEsol": 43.8, "RPBE": 39.2}], "agreement": {"margin": 0.2, "all methods": {"on_each_member's_sign": {"agree": 2, "disagree": 0}, "on_each_pair's_order": {"agree": 1, "disagree": 0}}, "PBEsol against r2SCAN": {"on_each_member's_sign": {"agree": 2, "disagree": 0}, "on_each_pair's_order": {"agree": 1, "disagree": 0}, "mean_difference": 0.75, "mean_absolute_difference_as_percent_of_the_mean_size": 1.8, "mean_absolute_difference_in_changes_between_members_as_percent_of_their_mean_size": 23.3}, "RPBE against r2SCAN": {"on_each_member's_sign": {"agree": 2, "disagree": 0}, "on_each_pair's_order": {"agree": 1, "disagree": 0}, "mean_difference": -3.9, "mean_absolute_difference_as_percent_of_the_mean_size": 9.3, "mean_absolute_difference_in_changes_between_members_as_percent_of_their_mean_size": 20.0}}}, {"quantity": "the strain at the peak, in per cent", "methods_and_checks": ["The ideal strength is the first peak of the true stress against the engineering strain, along a path that keeps the cell's periodicity and the symmetry that the load leaves. It is an upper bound for a crystal with no defects, and real ones usually fail far below it. Each functional followed its own path in VASP 6.6.1 (a patched build). On the cases calculated so far, the main method missed its check against published measurements, most of them taken from abstracts or at second hand: the limit in tension should be at least the strength of the best whiskers, nanowires and sheets, and was 2.4 times that at the median of 31 axes. But it was over 10% below in 5, mostly fcc metals along [1 1 0], whose measurements are themselves doubtful. Over all, the order was right in 84% of the pairs whose measurements differ by over 30%."], "members": [{"member": "C11b MoSi2", "note": "In r²SCAN the path becomes unstable at about 10.8% strain and 32.1 GPa, which is 80% of its highest stress, by a soft phonon at q = (0, 0, 1). Beyond that the crystal would leave this path. It may fail there, or turn into a less symmetric form that carries more, which wasn't followed.", "r2SCAN": 22.5, "PBEsol": 22.5, "RPBE": 22.5}, {"member": "C11b WSi2", "note": "In r²SCAN the path becomes unstable at about 11.0% strain and 34.5 GPa, which is 79% of its highest stress, by a soft phonon at q = (0, 0, 1). Beyond that the crystal would leave this path. It may fail there, or turn into a less symmetric form that carries more, which wasn't followed.", "r2SCAN": 22.5, "PBEsol": 22.5, "RPBE": 22.5}], "agreement": {"margin": 2.0, "all methods": {"on_each_member's_sign": {"agree": 2, "disagree": 0}, "on_each_pair's_order": {"agree": 0, "disagree": 0, "too_close_to_tell": 1}}, "PBEsol against r2SCAN": {"on_each_member's_sign": {"agree": 2, "disagree": 0}, "on_each_pair's_order": {"agree": 0, "disagree": 0, "too_close_to_tell": 1}, "mean_difference": 0.0, "mean_absolute_difference_as_percent_of_the_mean_size": 0.0, "mean_absolute_difference_in_changes_between_members_as_percent_of_their_mean_size": null}, "RPBE against r2SCAN": {"on_each_member's_sign": {"agree": 2, "disagree": 0}, "on_each_pair's_order": {"agree": 0, "disagree": 0, "too_close_to_tell": 1}, "mean_difference": 0.0, "mean_absolute_difference_as_percent_of_the_mean_size": 0.0, "mean_absolute_difference_in_changes_between_members_as_percent_of_their_mean_size": null}}}]}